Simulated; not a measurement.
{"material": "C2/m CuAl(001) on Pm-3m SrTiO₃(100)", "family": "metals on semiconductors and insulators", "design": {"substrate": "SrTiO3", "film": "CuAl", "fit": 1}, "method": "One abrupt interface between two stoichiometric slabs in vacuum, at 0 K, with the film strained to the substrate. Indices are on the axes of each space group's standard setting. Each crystal was relaxed beforehand in r²SCAN+rVV10 in VASP. The learned potential PET-MAD ranked its faces and endings, and with D3 chose the arrangement, and but for magnetic metals and some other magnets set the film's thinning and inner displacements and each slab's far face, which DFT holds as they are. r²SCAN+rVV10 in our DFT code (PAW, 480 eV, dipole correction) relaxed up to 6 Å on each side of the interface, and the same atoms of each slab alone, for up to three pairs of endings. The values are those of the pair with the highest work of separation less the cost of its two cuts, which is the potential's less what the bare slabs gain in DFT. Band edges are those of the unstrained bulk crystals in HSE06, plus any spin–orbit shift from r²SCAN in VASP, lined up by the atoms' potentials in each slab's middle, and followed to the interface along any field there.", "check_against_measurements": {"summary": "The barriers were compared with published measurements on 249 pairs, whatever face was measured and with a pair's two barriers related by its measured gap, and were 0.45 eV off for electrons and 0.53 for holes (root mean square), with the largest misses on wide gaps. Their differences between two substrates under one metal beat predicting none, though for electrons only narrowly without the gaps of over 5 eV, but those between two metals on one substrate didn't: they were 0.44 eV off against 0.38, though 70% of those measured at 0.2 eV or more had the right sign. The works were compared with those of 62 pairs, mostly from liquid drops on ceramics or glass and then raised by 28% (the median by which the solid metals' calculated surface energies exceed their liquids' measured surface tensions), and were 0.76 J/m² too high on average, most of all on nitrides, SiC and diamond, and their differences were worse than predicting none (1.04 against 0.54 J/m²). The dipole is unchecked. Where two metals' barriers were calculated to differ by 0.65 eV or more, the measured difference was typically a third of that, so a ranking of metals is the calculation's, and may not hold in real contacts. The 25 electron barriers that were calculated at 0.6 eV or less, with 1.5 eV or more for holes, were 0.5 eV too low on average. About a fifth of the library was added after this comparison: most of its magnets, ordered alloys and semimetals, every crystal of over 24 atoms, and those with Pr, Nd or a noble gas. Eleven electron barriers with those metals, seven of them Cr's, were then 0.77 eV off, or 0.43 without Cr on BN, which was 2.2 eV too low. Three more were stopped unfinished.", "properties": {"electron barrier": {"bar": "missed, with an error in a change of substrate of 0.63 eV, against a bar of 0.40 and 1.31 for predicting no change", "least_change_taken_as_resolved": "0.65 eV"}, "hole barrier": {"bar": "missed, with an error in a change of substrate of 0.80 eV, against a bar of 0.40 and 1.71 for predicting no change", "least_change_taken_as_resolved": "0.8 eV"}}, "failed": {"a barrier's change between two metals on one substrate": "an error of 0.44 eV, against a bar of 0.40 and 0.38 for predicting no change", "work of separation": "an error in a change of 1.04 J/m², against a bar of 0.45 and 0.54 for predicting no change"}}, "known_limit": "Against measurements of liquid metals on crystals with a gap, this method's works of separation did worse than predicting no change. They are those of ideal, clean faces, and can be many times the measured ones, above all on diamond, SiC and nitrides.", "warnings": ["Nothing tests how far the two crystals would react in time, or whether this interface could be grown. Other faces, endings or oxygen contents can give very different values."], "caution": "Some of these results are doubtful; see the notes after them.", "substrate": {"formula": "SrTiO3", "space_group": "Pm-3m", "lattice_lengths_A": [3.902, 3.902, 3.902], "face": "(100)", "cells_in_the_ending": 1, "outer_planes_before_relaxing": "TiO₂, SrO at 2.0 Å", "on_the_relaxed_bare_face": "each element's outermost atom lies at a depth of 0.0 Å for O, 0.1 Å for Ti and 1.8 Å for Sr", "hse06_gap_eV": 3.34, "r2scan_rvv10_gap_without_spin_orbit_coupling_eV": 2.27, "spin_orbit_coupling_included": true, "bare_ionisation_energy_eV": 7.16, "bare_electron_affinity_eV": 3.82}, "film": {"formula": "CuAl", "space_group": "C2/m", "lattice_lengths_A": [11.932, 4.062, 6.834], "face": "(001)", "cells_in_the_ending": 1, "outer_planes_before_relaxing": "CuAl₂, Cu₂ at 1.3 Å, Al₂ at 2.7 Å", "on_the_relaxed_bare_face": "each element's outermost atom lies at a depth of 0.0 Å for Al and 0.1 Å for Cu", "note": "The lattice lengths are the unstrained crystal's, and the bare levels the strained film's.", "bare_work_function_eV": 3.87}, "fit": "2 cells of CuAl(001) on 3 of SrTiO₃(100), with [010] along [010], in 45.7 Å² and 135 atoms; the film is strained by −1.9% and −3.9% in the plane and +2.4% along its normal", "values": {"electron_barrier_eV": 0.18, "hole_barrier_eV": 3.16, "work_of_separation_J_per_m2": 2.19, "shortest_distance_across_A": 1.86, "interface_dipole_eV": -0.12}, "standard_errors": {"electron_barrier_eV": 0.2, "hole_barrier_eV": 0.2, "interface_dipole_eV": 0.2}, "definitions": {"electron_barrier_eV": "The substrate's conduction edge less the Fermi level.", "hole_barrier_eV": "The Fermi level less the substrate's valence edge.", "work_of_separation_J_per_m2": "The energy to part the interface into two relaxed slabs, with the film still strained.", "shortest_distance_across_A": "The shortest distance between an atom of the substrate and one of the film.", "interface_dipole_eV": "How far joining raises the film's levels against the substrate's, from where a common vacuum level puts them.", "standard_errors": "Rough allowances for tied endings, a field in a slab, charge in r²SCAN's bands or a semimetal's gap on the k-mesh. They aren't statistical, and leave out the method's own error."}, "search": ["the learned potential PET-MAD, with D3's dispersion, relaxed 48 placings of 6 pairs of endings, and has a work of separation of 2.34 J/m² for this one", "SrTiO₃ ends, before relaxing and in one cell of its face, in TiO₂, SrO at 2.0 Å", "CuAl ends, before relaxing and in one cell of its face, in CuAl₂, Cu₂ at 1.3 Å, Al₂ at 2.7 Å"], "other_endings": ["in the same DFT with CuAl ending in Cu₂, Al₂ at 1.4 Å, Al at 1.7 Å, Cu₂ at 3.0 Å, which ranks 0.38 J/m² behind: electron barrier 0.42 eV, hole barrier 2.91 eV, dipole +0.23 eV and work of separation 1.81 J/m², with a bare work function of 4.48 eV for CuAl and Cu–O nearest across (its joined cell's furthest atom, of Al, moved 0.15 Å; less sure, for charge in r²SCAN's own bands)", "in the same DFT with CuAl ending in Cu₂, CuAl₂ at 1.3 Å, Cu₂ at 2.7 Å, which ranks 0.68 J/m² behind: electron barrier 0.35 eV, hole barrier 2.98 eV, dipole +0.64 eV and work of separation 1.61 J/m², with a bare work function of 4.81 eV for CuAl and Cu–O nearest across (its joined cell's furthest atom, of O, moved 0.16 Å; less sure, for charge in r²SCAN's own bands)"], "bonding": "shortest distance across 1.86 Å (Al–O, the film's atom first); contacts within 1.17 times their covalent radii and 0.7 Å of both atoms' shortest: Al–O 8.8 per nm² at 1.86–1.88 Å, Cu–O 2.2 per nm² at 2.18 Å, Cu–Ti 8.8 per nm² at 2.86–3.37 Å", "structure": {"cell_A": [[3.902, 0.0, 0.0], [0.0, 11.706, 0.0], [0.0, 0.0, 50.4]], "symbols": "Sr O Ti O O Sr O Ti O O Sr O Ti O O Sr O Ti O O Sr O Ti O O Sr O Ti O O Sr O Ti O O Sr O Ti O O Sr O Ti O O Sr O Ti O O Sr O Ti O O Sr O Ti O O Sr O Ti O O Sr O Ti O O Sr O Ti O O Cu Cu Al Al Al Cu Cu Al Cu Al Cu Cu Al Al Al Cu Cu Al Cu Al Cu Cu Al Al Al Cu Cu Al Cu Al Cu Cu Al Al Al Cu Cu Al Cu Al Cu Cu Al Al Al Cu Cu Al Cu Al Cu Cu Al Al Al Cu Cu Al Cu Al", "substrate_atoms": 75, "positions_from_the_learned_potential_A": [[0.0, 0.0, 7.76], [1.95, 1.95, 7.55], [1.95, 1.95, 9.46], [3.9, 1.95, 9.5], [1.95, 11.7, 9.5], [0.0, 0.0, 11.51], [1.95, 1.95, 11.47], [1.95, 1.95, 13.4], [0.0, 1.95, 13.4], [1.95, 0.0, 13.4], [0.0, 0.0, 15.35], [1.95, 1.95, 15.35], [1.95, 1.95, 17.3], [0.0, 1.95, 17.3], [1.95, 0.0, 17.3], [0.0, 0.0, 19.25], [1.95, 1.95, 19.25], [1.95, 1.95, 21.15], [0.0, 1.95, 21.2], [1.96, 11.7, 21.2], [3.9, 0.03, 23.11], [1.96, 1.96, 23.12], [1.92, 1.95, 25.01], [0.0, 1.95, 24.98], [1.96, 0.01, 25.3], [0.0, 3.9, 7.76], [1.95, 5.85, 7.55], [1.95, 5.85, 9.46], [3.9, 5.85, 9.5], [1.95, 3.9, 9.5], [0.0, 3.9, 11.51], [1.95, 5.85, 11.47], [1.95, 5.85, 13.4], [0.0, 5.85, 13.4], [1.95, 3.9, 13.4], [0.0, 3.9, 15.35], [1.95, 5.85, 15.35], [1.95, 5.85, 17.3], [0.0, 5.85, 17.3], [1.95, 3.9, 17.3], [0.0, 3.9, 19.25], [1.95, 5.85, 19.25], [1.95, 5.84, 21.16], [0.0, 5.86, 21.25], [1.96, 3.91, 21.2], [3.89, 3.87, 23.11], [1.95, 5.74, 23.22], [1.96, 5.88, 25.07], [0.0, 5.88, 25.31], [1.96, 3.9, 25.3], [0.0, 7.81, 7.76], [1.95, 9.75, 7.55], [1.95, 9.76, 9.46], [3.9, 9.75, 9.5], [1.95, 7.8, 9.5], [0.0, 7.8, 11.51], [1.95, 9.75, 11.47], [1.95, 9.76, 13.4], [0.0, 9.76, 13.4], [1.95, 7.8, 13.4], [0.0, 7.8, 15.35], [1.95, 9.76, 15.35], [1.95, 9.76, 17.3], [0.0, 9.76, 17.3], [1.95, 7.8, 17.3], [0.0, 7.8, 19.25], [1.95, 9.76, 19.25], [1.95, 9.77, 21.16], [0.0, 9.74, 21.25], [1.96, 7.8, 21.29], [0.0, 7.8, 23.11], [1.95, 9.86, 23.22], [1.95, 9.72, 25.07], [0.0, 9.74, 25.29], [1.95, 7.81, 24.95], [0.01, 11.29, 42.85], [1.96, 9.66, 42.78], [0.01, 1.76, 41.61], [1.96, 11.6, 41.48], [0.01, 9.51, 41.17], [1.96, 1.61, 39.86], [0.01, 0.01, 39.83], [1.96, 8.15, 38.56], [0.01, 9.58, 38.52], [1.96, 11.01, 38.52], [1.96, 1.57, 37.24], [0.01, 11.69, 37.15], [0.01, 9.62, 35.92], [0.01, 1.82, 35.67], [1.96, 11.58, 35.43], [1.96, 9.51, 34.19], [0.01, 7.93, 34.1], [0.01, 10.19, 32.81], [1.96, 11.61, 32.8], [0.01, 1.34, 32.78], [1.96, 9.46, 31.51], [0.01, 7.87, 31.45], [1.96, 11.66, 30.21], [0.01, 9.72, 29.98], [0.01, 1.89, 29.68], [0.01, 11.53, 28.47], [1.96, 9.93, 28.37], [1.96, 0.34, 27.14], [0.01, 1.94, 27.13], [0.01, 9.26, 27.1], [1.96, 5.44, 42.85], [0.01, 3.81, 42.78], [1.96, 7.61, 41.61], [0.01, 5.75, 41.48], [1.96, 3.66, 41.17], [0.01, 7.47, 39.86], [1.96, 5.86, 39.83], [0.01, 2.3, 38.56], [1.96, 3.73, 38.52], [0.01, 5.16, 38.52], [0.01, 7.42, 37.24], [1.96, 5.84, 37.15], [1.96, 3.77, 35.92], [1.96, 7.68, 35.67], [0.01, 5.72, 35.43], [0.01, 3.66, 34.19], [1.96, 2.07, 34.1], [1.96, 4.33, 32.81], [0.01, 5.76, 32.8], [1.96, 7.19, 32.78], [0.01, 3.61, 31.47], [1.96, 2.02, 31.44], [0.01, 5.83, 30.21], [1.96, 3.87, 29.97], [1.96, 7.74, 29.73], [1.96, 5.69, 28.41], [0.01, 4.1, 28.45], [0.01, 6.33, 27.13], [1.96, 7.8, 27.17], [1.96, 3.55, 27.12]], "relaxed_positions_A": [[0.0, 0.0, 7.76], [1.95, 1.95, 7.55], [1.95, 1.95, 9.46], [3.9, 1.95, 9.5], [1.95, 11.7, 9.5], [0.0, 0.0, 11.51], [1.95, 1.95, 11.47], [1.95, 1.95, 13.4], [0.0, 1.95, 13.4], [1.95, 0.0, 13.4], [0.0, 0.0, 15.35], [1.95, 1.95, 15.35], [1.95, 1.95, 17.3], [0.0, 1.95, 17.3], [1.95, 0.0, 17.3], [0.0, 0.0, 19.25], [1.95, 1.95, 19.25], [1.95, 1.95, 21.16], [0.0, 1.95, 21.21], [1.95, 11.71, 21.19], [3.9, 0.01, 23.12], [1.95, 1.96, 23.13], [1.94, 1.94, 25.0], [0.0, 1.95, 24.99], [1.95, 0.01, 25.3], [0.0, 3.9, 7.76], [1.95, 5.85, 7.55], [1.95, 5.85, 9.46], [3.9, 5.85, 9.5], [1.95, 3.9, 9.5], [0.0, 3.9, 11.51], [1.95, 5.85, 11.47], [1.95, 5.85, 13.4], [0.0, 5.85, 13.4], [1.95, 3.9, 13.4], [0.0, 3.9, 15.35], [1.95, 5.85, 15.35], [1.95, 5.85, 17.3], [0.0, 5.85, 17.3], [1.95, 3.9, 17.3], [0.0, 3.9, 19.25], [1.95, 5.85, 19.25], [1.95, 5.84, 21.19], [0.0, 5.86, 21.25], [1.95, 3.9, 21.19], [3.9, 3.88, 23.12], [1.95, 5.73, 23.22], [1.95, 5.89, 25.09], [0.0, 5.89, 25.3], [1.95, 3.9, 25.29], [0.0, 7.81, 7.76], [1.95, 9.75, 7.55], [1.95, 9.76, 9.46], [3.9, 9.75, 9.5], [1.95, 7.8, 9.5], [0.0, 7.8, 11.51], [1.95, 9.75, 11.47], [1.95, 9.76, 13.4], [0.0, 9.76, 13.4], [1.95, 7.8, 13.4], [0.0, 7.8, 15.35], [1.95, 9.76, 15.35], [1.95, 9.76, 17.3], [0.0, 9.76, 17.3], [1.95, 7.8, 17.3], [0.0, 7.8, 19.25], [1.95, 9.76, 19.25], [1.95, 9.77, 21.19], [0.0, 9.75, 21.25], [1.95, 7.8, 21.29], [0.0, 7.8, 23.1], [1.95, 9.89, 23.21], [1.95, 9.7, 25.08], [0.0, 9.72, 25.28], [1.95, 7.81, 24.91], [0.0, 11.29, 42.92], [1.95, 9.66, 42.85], [0.0, 1.76, 41.68], [1.95, 11.6, 41.55], [0.0, 9.51, 41.24], [1.95, 1.61, 39.93], [0.0, 0.01, 39.91], [1.96, 8.15, 38.63], [0.0, 9.58, 38.59], [1.96, 11.01, 38.59], [1.96, 1.57, 37.32], [0.0, 11.69, 37.23], [0.0, 9.62, 35.99], [0.0, 1.82, 35.74], [1.95, 11.58, 35.5], [1.95, 9.51, 34.26], [0.0, 7.92, 34.17], [0.0, 10.18, 32.89], [1.96, 11.61, 32.87], [0.0, 1.34, 32.85], [1.96, 9.46, 31.61], [0.0, 7.85, 31.49], [1.95, 11.64, 30.25], [0.0, 9.7, 30.01], [0.0, 1.88, 29.73], [0.0, 11.52, 28.52], [1.95, 9.91, 28.38], [1.96, 0.32, 27.14], [0.0, 1.94, 27.16], [0.0, 9.3, 27.11], [1.95, 5.43, 42.92], [0.0, 3.81, 42.85], [1.95, 7.61, 41.68], [0.0, 5.75, 41.55], [1.95, 3.66, 41.24], [0.0, 7.47, 39.93], [1.96, 5.86, 39.91], [0.0, 2.3, 38.63], [1.95, 3.73, 38.59], [0.0, 5.16, 38.59], [0.0, 7.42, 37.32], [1.96, 5.84, 37.23], [1.95, 3.77, 35.99], [1.96, 7.68, 35.74], [0.0, 5.72, 35.5], [0.0, 3.66, 34.26], [1.96, 2.07, 34.17], [1.95, 4.33, 32.89], [0.0, 5.76, 32.87], [1.96, 7.19, 32.85], [0.0, 3.62, 31.53], [1.96, 2.0, 31.49], [0.0, 5.83, 30.23], [1.96, 3.85, 30.01], [1.96, 7.74, 29.8], [1.95, 5.69, 28.45], [0.0, 4.08, 28.48], [0.0, 6.29, 27.14], [1.95, 7.79, 27.23], [1.96, 3.57, 27.12]], "largest_force_eV_per_A": 0.037}, "notes_on_the_results": {"warnings": ["The Fermi level has reached r²SCAN's own conduction band, whose carriers hold it back, so the barriers are less sure. The edges are read just behind the relaxed atoms."]}, "run_times": ["structure search with the learned potential PET-MAD and D3 (135 atoms): 320 s on 16 vCPUs (AMD EPYC).", "r²SCAN+rVV10 potentials and edges of a bulk crystal in our DFT code (5 atoms): 4 s on 16 vCPUs (AMD EPYC).", "HSE06 band edges of a bulk crystal in our DFT code (5 atoms): 5 s on 16 vCPUs (Intel Xeon).", "r²SCAN+rVV10 relaxation of a slab in our DFT code, 7 runs (60 to 135 atoms): 62 to 1,199 s each on 16 vCPUs (AMD EPYC, Intel Xeon).", "r²SCAN+rVV10 single point of a slab in our DFT code, 7 runs (60 to 135 atoms): 92 to 1,083 s each on 16 vCPUs (Intel Xeon)."]}